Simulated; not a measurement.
{"series": "Local modes of an interstitial H paired with another defect, in zinc-blende CdTe", "what_changes": "the partner, with the pair's charge", "about": "These values are gathered from the members' own records, and the series may have further members that aren't given here. A pair of members is compared in the methods that have both. The methods disagree on it if two put it in opposite orders, each by more than any stated margin, and it's otherwise too close to tell if one is within that margin. Signs are counted likewise. A percentage is null where the mean size is within the margin. Agreement between methods doesn't show that they're right.", "quantities": [{"quantity": "the harmonic wavenumber of the highest local vibrational mode of the defect's light atoms and their neighbours, in cm⁻¹", "methods_and_checks": ["Plane-wave PAW DFT in VASP, by finite displacements, in cells of 64 to 224 sites. Each method relaxes the defect itself, on one fixed lattice. A mode counts as local only outside the host's phonon bands, so a defect with none may still vibrate faster than one whose mode lies in a gap between them. Another method's value is for the mode that is highest in r²SCAN, though it may not be that method's own highest. It's r²SCAN's value times their ratio, which may be from a smaller cell or fewer k-points. A small v is a vacancy. For modes of H, r²SCAN passed a check against 43 measured lines, mostly stretches, in Si, Ge, III–V and II–VI compounds and oxides. Taking the anharmonic fundamental where one is given, it was 3.3% off on average and 12% at worst, and its changes between defects in one host were 15% off, with the right sign in all 61 that were over 3%. Ten of those stretches have only a harmonic value, which was 5% too high on average. With the same anharmonic shifts, HSE06 was about 4% off (mostly too high), PBEsol 6% (mostly too low) and RPBE 3%."], "members": [{"member": "v_Cd–H_i(+1)", "note": "In r²SCAN it lies 1212% above the host's phonon bands. The light atom with the largest share is H (99%), which is nearest to Te at 1.66 Å.", "r²SCAN": 2077.0, "HSE06": 2092.0, "PBEsol": 1950.0, "RPBE": 1997.0}, {"member": "v_Cd–H_i(-1)", "note": "In r²SCAN it lies 1201% above the host's phonon bands. The light atom with the largest share is H (99%), which is nearest to Te at 1.67 Å.", "r²SCAN": 2059.0, "HSE06": 2075.0, "PBEsol": 1940.0, "RPBE": 1982.0}, {"member": "v_Te–H_i(+1)", "note": "In r²SCAN it lies 597% above the host's phonon bands. The light atom with the largest share is H (100%), which is nearest to Cd at 1.94 Å and Cd at 1.94 Å.", "r²SCAN": 1104.0, "HSE06": 1112.0, "PBEsol": 1086.0, "RPBE": 1100.0}, {"member": "v_Te–H_i(-1)", "note": "In r²SCAN it lies 669% above the host's phonon bands. The light atom with the largest share is H (100%), which is nearest to Cd at 1.92 Å and Cd at 1.92 Å.", "r²SCAN": 1217.0, "HSE06": 1206.0, "PBEsol": 1157.0, "RPBE": 1250.0}, {"member": "H_i–H_i(0)", "note": "In r²SCAN it lies 2583% above the host's phonon bands. The light atom with the largest share is H (50%), which is nearest to H at 0.75 Å.", "r²SCAN": 4247.0, "HSE06": 4239.0, "PBEsol": 3961.0, "RPBE": 4194.0}, {"member": "Na_Cd–H_i(0)", "note": "In r²SCAN it lies 1216% above the host's phonon bands. The light atom with the largest share is H (99%), which is nearest to Te at 1.66 Å.", "r²SCAN": 2083.0, "HSE06": 2105.0, "PBEsol": 1985.0}, {"member": "P_Te–H_i(0)", "note": "In r²SCAN it lies 1344% above the host's phonon bands. The light atom with the largest share is H (97%), which is nearest to P at 1.43 Å. Its form may be metastable in r²SCAN.", "r²SCAN": 2286.0, "HSE06": 2324.0, "PBEsol": 2181.0, "RPBE": 2259.0}, {"member": "Cl_Te–H_i(0)", "note": "In r²SCAN it lies 809% above the host's phonon bands. The light atom with the largest share is H (100%), which is nearest to Cd at 1.87 Å and Cd at 1.88 Å.", "r²SCAN": 1439.0, "HSE06": 1409.0, "PBEsol": 1352.0, "RPBE": 1451.0}, {"member": "As_Te–H_i(0)", "note": "In r²SCAN it lies 1205% above the host's phonon bands. The light atom with the largest share is H (99%), which is nearest to As at 1.53 Å and Cd at 2.16 Å.", "r²SCAN": 2067.0, "HSE06": 2085.0, "PBEsol": 1938.0, "RPBE": 2008.0}, {"member": "Ag_Cd–H_i(0)", "note": "In r²SCAN it lies 1003% above the host's phonon bands. The light atom with the largest share is H (99%), which is nearest to Te at 1.71 Å and Ag at 2.01 Å.", "r²SCAN": 1746.0, "PBEsol": 1621.0, "RPBE": 1719.0}, {"member": "In_Cd–H_i(0)", "note": "In r²SCAN it lies 913% above the host's phonon bands. The light atom with the largest share is H (99%), which is nearest to In at 1.78 Å.", "r²SCAN": 1604.0, "HSE06": 1598.0, "PBEsol": 1512.0, "RPBE": 1527.0}], "agreement": {"margin": 10.0, "all methods": {"on_each_member's_sign": {"agree": 11, "disagree": 0}, "on_each_pair's_order": {"agree": 51, "disagree": 1, "too_close_to_tell": 3}}, "PBEsol against r²SCAN": {"on_each_member's_sign": {"agree": 11, "disagree": 0}, "on_each_pair's_order": {"agree": 51, "disagree": 0, "too_close_to_tell": 4}, "mean_difference": -113.0, "mean_absolute_difference_as_percent_of_the_mean_size": 5.7, "mean_absolute_difference_in_changes_between_members_as_percent_of_their_mean_size": 7.9}, "HSE06 against r²SCAN": {"on_each_member's_sign": {"agree": 10, "disagree": 0}, "on_each_pair's_order": {"agree": 42, "disagree": 0, "too_close_to_tell": 3}, "mean_difference": 6.2, "mean_absolute_difference_as_percent_of_the_mean_size": 0.9, "mean_absolute_difference_in_changes_between_members_as_percent_of_their_mean_size": 2.6}, "RPBE against r²SCAN": {"on_each_member's_sign": {"agree": 10, "disagree": 0}, "on_each_pair's_order": {"agree": 43, "disagree": 0, "too_close_to_tell": 2}, "mean_difference": -35.9, "mean_absolute_difference_as_percent_of_the_mean_size": 2.3, "mean_absolute_difference_in_changes_between_members_as_percent_of_their_mean_size": 5.2}}}]}